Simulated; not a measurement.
{"material": "Pm-3m ZrRh₃(100) on P4/nmm SnO(001)", "family": "metals on semiconductors and insulators", "design": {"substrate": "SnO", "film": "ZrRh3", "fit": 1}, "method": "One abrupt interface between two stoichiometric slabs in vacuum, at 0 K, with the film strained to the substrate. Indices are on the axes of each space group's standard setting. Each crystal was relaxed beforehand in r²SCAN+rVV10 in VASP. The learned potential PET-MAD ranked its faces and endings, and with D3 chose the arrangement, and but for magnetic metals and some other magnets set the film's thinning and inner displacements and each slab's far face, which DFT holds as they are. r²SCAN+rVV10 in our DFT code (PAW, 480 eV, dipole correction) relaxed up to 6 Å on each side of the interface, and the same atoms of each slab alone, for up to three pairs of endings. The values are those of the pair with the highest work of separation less the cost of its two cuts, which is the potential's less what the bare slabs gain in DFT. Band edges are those of the unstrained bulk crystals in HSE06, plus any spin–orbit shift from r²SCAN in VASP, lined up by the atoms' potentials in each slab's middle, and followed to the interface along any field there.", "check_against_measurements": {"summary": "The barriers were compared with published measurements on 249 pairs, whatever face was measured and with a pair's two barriers related by its measured gap, and were 0.45 eV off for electrons and 0.53 for holes (root mean square), with the largest misses on wide gaps. Their differences between two substrates under one metal beat predicting none, though for electrons only narrowly without the gaps of over 5 eV, but those between two metals on one substrate didn't: they were 0.44 eV off against 0.38, though 70% of those measured at 0.2 eV or more had the right sign. The works were compared with those of 62 pairs, mostly from liquid drops on ceramics or glass and then raised by 28% (the median by which the solid metals' calculated surface energies exceed their liquids' measured surface tensions), and were 0.76 J/m² too high on average, most of all on nitrides, SiC and diamond, and their differences were worse than predicting none (1.04 against 0.54 J/m²). The dipole is unchecked. Where two metals' barriers were calculated to differ by 0.65 eV or more, the measured difference was typically a third of that, so a ranking of metals is the calculation's, and may not hold in real contacts. The 25 electron barriers that were calculated at 0.6 eV or less, with 1.5 eV or more for holes, were 0.5 eV too low on average. About a fifth of the library was added after this comparison: most of its magnets, ordered alloys and semimetals, every crystal of over 24 atoms, and those with Pr, Nd or a noble gas. Eleven electron barriers with those metals, seven of them Cr's, were then 0.77 eV off, or 0.43 without Cr on BN, which was 2.2 eV too low. Three more were stopped unfinished.", "properties": {"electron barrier": {"bar": "missed, with an error in a change of substrate of 0.63 eV, against a bar of 0.40 and 1.31 for predicting no change", "least_change_taken_as_resolved": "0.65 eV"}, "hole barrier": {"bar": "missed, with an error in a change of substrate of 0.80 eV, against a bar of 0.40 and 1.71 for predicting no change", "least_change_taken_as_resolved": "0.8 eV"}}, "failed": {"a barrier's change between two metals on one substrate": "an error of 0.44 eV, against a bar of 0.40 and 0.38 for predicting no change", "work of separation": "an error in a change of 1.04 J/m², against a bar of 0.45 and 0.54 for predicting no change"}}, "known_limit": "Against measurements of liquid metals on crystals with a gap, this method's works of separation did worse than predicting no change. They are those of ideal, clean faces, and can be many times the measured ones, above all on diamond, SiC and nitrides.", "warnings": ["Nothing tests how far the two crystals would react in time, or whether this interface could be grown. Other faces, endings or oxygen contents can give very different values."], "caution": "Some of these results are doubtful; see the notes after them.", "substrate": {"formula": "SnO", "space_group": "P4/nmm", "lattice_lengths_A": [3.797, 3.797, 4.771], "face": "(001)", "cells_in_the_ending": 1, "outer_planes_before_relaxing": "Sn, O₂ at 1.2 Å, Sn at 2.3 Å", "on_the_relaxed_bare_face": "each element's outermost atom lies at a depth of 0.0 Å for Sn and 1.2 Å for O", "hse06_gap_eV": 0.24, "r2scan_rvv10_gap_without_spin_orbit_coupling_eV": -0.01, "spin_orbit_coupling_included": true, "bare_ionisation_energy_eV": 4.37, "bare_electron_affinity_eV": 4.13}, "film": {"formula": "ZrRh3", "space_group": "Pm-3m", "lattice_lengths_A": [3.922, 3.922, 3.922], "face": "(100)", "cells_in_the_ending": 1, "outer_planes_before_relaxing": "Rh₂, ZrRh at 2.0 Å", "on_the_relaxed_bare_face": "each element's outermost atom lies at a depth of 0.0 Å for Rh and 2.0 Å for Zr", "note": "The lattice lengths are the unstrained crystal's, and the bare levels the strained film's.", "bare_work_function_eV": 4.89}, "fit": "1 cell of ZrRh₃(100) on 1 of SnO(001), with [001] along [100], in 14.4 Å² and 32 atoms; the film is strained by −3.2% and −3.2% in the plane and +3.3% along its normal", "values": {"electron_barrier_eV": 0.04, "hole_barrier_eV": 0.2, "work_of_separation_J_per_m2": 2.31, "shortest_distance_across_A": 2.78, "interface_dipole_eV": 0.72}, "standard_errors": {"electron_barrier_eV": 0.2, "hole_barrier_eV": 0.2, "interface_dipole_eV": 0.2}, "definitions": {"electron_barrier_eV": "The substrate's conduction edge less the Fermi level.", "hole_barrier_eV": "The Fermi level less the substrate's valence edge.", "work_of_separation_J_per_m2": "The energy to part the interface into two relaxed slabs, with the film still strained.", "shortest_distance_across_A": "The shortest distance between an atom of the substrate and one of the film.", "interface_dipole_eV": "How far joining raises the film's levels against the substrate's, from where a common vacuum level puts them.", "standard_errors": "Rough allowances for tied endings, a field in a slab, charge in r²SCAN's bands or a semimetal's gap on the k-mesh. They aren't statistical, and leave out the method's own error."}, "search": ["the learned potential PET-MAD, with D3's dispersion, relaxed 32 placings of 2 pairs of endings, and has a work of separation of 2.50 J/m² for this one", "SnO ends, before relaxing and in one cell of its face, in Sn, O₂ at 1.2 Å, Sn at 2.3 Å", "ZrRh₃ ends, before relaxing and in one cell of its face, in Rh₂, ZrRh at 2.0 Å"], "other_endings": ["in the same DFT with ZrRh₃ ending in ZrRh, Rh₂ at 2.0 Å, which ranks 0.09 J/m² behind: electron barrier −0.28 eV, hole barrier 0.52 eV, dipole +0.78 eV and work of separation 2.22 J/m², with a bare work function of 4.63 eV for ZrRh₃ and Rh–Sn nearest across (its joined cell's furthest atom, of Zr, moved 0.08 Å; less sure, for charge in r²SCAN's own bands and a negative barrier)"], "bonding": "shortest distance across 2.78 Å (Rh–Sn, the film's atom first); contacts within 1.17 times their covalent radii and 0.7 Å of both atoms' shortest: Rh–Sn 27.7 per nm² at 2.78 Å", "structure": {"cell_A": [[3.797, 0.0, 0.0], [0.0, 3.797, 0.0], [0.0, 0.0, 48.0]], "symbols": "Sn O O Sn Sn O O Sn Sn O O Sn Sn O O Sn Sn O O Sn Zr Rh Rh Rh Zr Rh Rh Rh Zr Rh Rh Rh", "substrate_atoms": 20, "positions_from_the_learned_potential_A": [[3.79, 1.9, 7.14], [3.79, 0.0, 8.3], [1.89, 1.9, 8.3], [1.89, 0.0, 9.45], [0.0, 1.9, 12.04], [0.0, 0.0, 13.2], [1.9, 1.9, 13.2], [1.9, 0.0, 14.35], [0.0, 1.9, 16.82], [0.0, 0.0, 17.97], [1.9, 1.9, 17.97], [1.9, 0.0, 19.12], [0.0, 1.9, 21.59], [0.0, 0.0, 22.74], [1.9, 1.9, 22.74], [1.9, 0.0, 23.89], [0.01, 1.89, 26.51], [0.01, 3.79, 27.65], [1.91, 1.89, 27.65], [1.91, 3.79, 28.81], [0.01, 1.89, 40.82], [1.91, 3.79, 40.86], [1.9, 1.89, 38.88], [0.01, 3.79, 38.88], [0.01, 1.89, 36.84], [1.9, 3.79, 36.85], [1.9, 1.89, 34.84], [0.01, 3.78, 34.84], [0.0, 1.89, 32.82], [1.9, 3.79, 32.82], [1.9, 1.89, 30.87], [0.01, 3.78, 30.87]], "relaxed_positions_A": [[3.79, 1.9, 7.14], [3.79, 0.0, 8.3], [1.89, 1.9, 8.3], [1.89, 0.0, 9.45], [0.0, 1.9, 12.04], [0.0, 0.0, 13.2], [1.9, 1.9, 13.2], [1.9, 0.0, 14.35], [0.0, 1.9, 16.82], [0.0, 0.0, 17.97], [1.9, 1.9, 17.97], [1.9, 0.0, 19.12], [0.0, 1.9, 21.59], [0.0, 0.0, 22.74], [1.9, 1.9, 22.74], [1.9, 0.0, 23.89], [0.0, 1.89, 26.45], [0.0, 3.79, 27.6], [1.9, 1.89, 27.6], [1.9, 3.79, 28.77], [0.01, 1.89, 40.79], [1.9, 3.79, 40.83], [1.9, 1.89, 38.85], [0.0, 3.79, 38.85], [0.0, 1.89, 36.81], [1.9, 3.79, 36.82], [1.9, 1.89, 34.8], [0.0, 3.79, 34.8], [0.0, 1.89, 32.82], [1.9, 3.79, 32.78], [1.9, 1.89, 30.8], [0.0, 3.79, 30.8]], "largest_force_eV_per_A": 0.017}, "notes_on_the_results": {"warnings": ["r²SCAN all but closes SnO's gap, so its edges are less sure.", "The Fermi level has reached r²SCAN's own conduction band, whose carriers hold it back, so the barriers are less sure. The edges are read just behind the relaxed atoms."]}, "run_times": ["structure search with the learned potential PET-MAD and D3 (32 atoms): 85 s on 16 vCPUs (AMD EPYC).", "r²SCAN+rVV10 potentials and edges of a bulk crystal in our DFT code (4 atoms): 7 s on 16 vCPUs (Intel Xeon).", "HSE06 band edges of a bulk crystal in our DFT code (4 atoms): 8 s on 16 vCPUs (AMD EPYC).", "r²SCAN+rVV10 relaxation of a slab in our DFT code, 5 runs (12 to 32 atoms): 27 to 138 s each on 16 vCPUs (AMD EPYC, Intel Xeon).", "r²SCAN+rVV10 single point of a slab in our DFT code, 5 runs (12 to 32 atoms): 8 to 80 s each on 16 vCPUs (AMD EPYC, Intel Xeon)."]}